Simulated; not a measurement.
{"formula": "HfNb2Ru5B2", "space_group": "Cmmm", "property": "orbital make-up of the electronic states", "method": {"name": "r²SCAN, with Löwdin's projections of the states", "program": "our DFT code", "known_error": "In our tests on 61 crystals, our DFT code and VASP agreed within 0.05 eV on a centre and 1 point on a share nine times in ten, but another choice of orbitals often changes a share by 10 to 60% of itself, and typically moves a centre by 0.1 eV, or by 0.3 for an early metal's d and 0.7 for a metal's p."}, "notes": ["Our DFT code projects the states on free atoms' orbitals, made orthogonal by Löwdin's method, and our own script averages over energy, so counts and shares are approximate.", "A shell's centre is the mean energy of the middle 80% of its filled states, over all its element's atoms, and its marks are the means around their 10% and 90% points. Its count includes its share of the bonds, so a formally empty shell has one too.", "Energies are from the Fermi level, and states are counted down to −12 eV, or −17 for Hf 5d, Nb 4d and B 2p. A shell may have gaps between its marks, so its centre is a mean and needn't be a level. Weight in a distant band can pull a mark far out, and the centre too.", "Densities of states are of both spins, and are converged to about 5%, except beside narrow peaks and in dips. Those at the Fermi level are averaged over about 0.1 eV, so beside a steep edge they take in its tail.", "The rest of the states lies in shells that aren't named, such as most elements' outer s, or in no orbital, as between the atoms. Most metals' empty p shells aren't projected on, so their neighbours' counts and shares take in part of that weight.", "These states are calculated without spin–orbit coupling, which would split Hf 5d."], "values": {"filled_shells": {"Hf 5d": {"electrons_per_atom": 2.8, "centre_eV": -2.9, "lower_mark_eV": -5.8, "upper_mark_eV": -0.9}, "Nb 4d": {"electrons_per_atom": 4.0, "centre_eV": -3.02, "lower_mark_eV": -5.2, "upper_mark_eV": -0.9}, "Ru 4d": {"electrons_per_atom": 7.2, "centre_eV": -3.06, "lower_mark_eV": -5.6, "upper_mark_eV": -1.1}, "B 2p": {"electrons_per_atom": 2.4, "centre_eV": -4.46, "lower_mark_eV": -6.3, "upper_mark_eV": -1.4}}, "states_at_the_fermi_level_per_eV_per_atom": 0.23, "mean_states_per_eV_per_atom_in_ranges_from_the_fermi_level": {"−1.5 to 0 eV": 0.67, "−0.3 to 0 eV": 0.25, "0 to 0.3 eV": 0.18, "0 to 1.5 eV": 0.59}, "shares_at_the_fermi_level_percent": {"Ru 4d": 42, "Nb 4d": 31, "B 2p": 8, "Hf 5d": 6, "the rest": 13}, "states_at_the_fermi_level_per_eV_per_atom_of_its_element": {"Hf 5d": 0.13, "Nb 4d": 0.35, "Ru 4d": 0.19, "B 2p": 0.089}}, "structure": {"cell": {"a": 13.291, "b": 13.288, "c": 3.051}, "sites": [["Hf", "4g", 0.1757, 0, 0], ["Nb", "4e", 0.25, 0.25, 0], ["Nb", "4i", 0, 0.3241, 0], ["Ru", "2c", 0.5, 0, 0.5], ["Ru", "2d", 0, 0, 0.5], ["Ru", "8q", 0.1046, 0.1785, 0.5], ["Ru", "8q", 0.1745, 0.3938, 0.5], ["B", "4g", 0.3785, 0, 0], ["B", "4i", 0, 0.1215, 0]], "relaxed_in": "r²SCAN", "starting_structure": "a guess, made by putting other elements into another crystal's structure, and relaxing or resizing it with learned potentials"}, "ground_state": {"method": "r²SCAN", "program": "our DFT code", "energy_above_hull_meV_per_atom": 0, "magnetic_order": "none"}, "notes_on_the_results": {"notes": ["Within 1.5 eV of the Fermi level the density of states, per eV and atom and averaged over about 0.1 eV, is highest (1.21) at +1.35 eV. Within 1.5 eV of the Fermi level it is lowest (0.11) at +0.40 eV."]}, "run_times": {"this_property": ["Our DFT code, r²SCAN single point with density of states (20 atoms, 192 k-points, 1,029-point k-mesh for the density of states): 70 s on 16 vCPUs (AMD EPYC)."]}}